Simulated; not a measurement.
{"series": "Adsorption of the compounds MF4 on hydroxylated α-Al₂O₃(0001), with 15.3 bridging OH per nm²", "what_changes": "the central atom M", "about": "These values are gathered from the members' own records, and the series may have further members that aren't given here. A pair of members is compared in the methods that have both. The methods disagree on it if two put it in opposite orders, each by more than any stated margin, and it's otherwise too close to tell if one is within that margin. Signs are counted likewise. A percentage is null where the mean size is within the margin. Agreement between methods doesn't show that they're right.", "quantities": [{"quantity": "adsorption energy, in eV", "methods_and_checks": ["Plane-wave PAW DFT, with one adsorbate in a periodic slab's cell. A learned potential proposed the poses, r²SCAN+rVV10 relaxed the best, and the other functionals took its lowest structure, which they relaxed again on metals and left as it was elsewhere, so another form may be lower in them. Each value is for the lowest structure found in which the adsorbate stays whole, counted from the clean slab and the free adsorbate, and is negative for binding. A member that reacted in every start, or in effect in its lowest structure, is missing. Reactions weren't searched for and no barrier was calculated, so a member with no remark on a lower product may be only metastable too. Members can also differ in their cell, as each one's coverage shows, and unlike surfaces in their slab's thickness and in how fully they're ended."], "members": [{"member": "CF4", "note": "0.7 per nm²; no bond to the surface; its class is unchecked against measurements", "r²SCAN+rVV10": -0.28, "rev-vdW-DF2": -0.2, "RPBE-D3": -0.19, "HSE06-D3": -0.2, "ωB97M-V": -0.27}, {"member": "SiF4", "note": "0.7 per nm²; Si bonded to the surface's O at 1.65 Å, hydrogen-bonded, with 1 O–H bond of the slab opened; its class is unchecked against measurements", "r²SCAN+rVV10": -0.87, "rev-vdW-DF2": -0.7, "RPBE-D3": -0.47, "HSE06-D3": -0.83, "ωB97M-V": -0.82}, {"member": "SF4", "note": "0.7 per nm²; S partly bonded to the surface's O at 2.41 Å, hydrogen-bonded; its class is unchecked against measurements", "r²SCAN+rVV10": -0.8, "rev-vdW-DF2": -0.74, "RPBE-D3": -0.71, "HSE06-D3": -0.67, "ωB97M-V": -0.67}, {"member": "TiF4", "note": "0.7 per nm²; Ti bonded to the surface's O at 2.30 Å, hydrogen-bonded; its class is unchecked against measurements", "r²SCAN+rVV10": -1.34, "rev-vdW-DF2": -0.96, "RPBE-D3": -0.81, "HSE06-D3": -1.28, "ωB97M-V": -1.21}, {"member": "GeF4", "note": "0.7 per nm²; Ge bonded to the surface's O at 1.75 Å, hydrogen-bonded, with 1 O–H bond of the slab opened; its class is unchecked against measurements", "r²SCAN+rVV10": -1.6, "rev-vdW-DF2": -1.37, "RPBE-D3": -1.11, "HSE06-D3": -1.49, "ωB97M-V": -1.5}, {"member": "ZrF4", "note": "0.7 per nm²; Zr bonded to the surface's O at 2.38 Å, hydrogen-bonded; its class is unchecked against measurements", "r²SCAN+rVV10": -2.4, "rev-vdW-DF2": -2.02, "RPBE-D3": -1.75, "HSE06-D3": -2.39, "ωB97M-V": -2.36}, {"member": "SnF4", "note": "0.7 per nm²; Sn bonded to the surface's O at 2.15 Å, hydrogen-bonded, with 1 Al–O bond of the slab opened; the search also met a lower product of a reaction, at -2.53 eV in r²SCAN+rVV10; its class is unchecked against measurements", "r²SCAN+rVV10": -2.31, "rev-vdW-DF2": -1.96, "RPBE-D3": -1.67, "HSE06-D3": -2.21, "ωB97M-V": -2.15}, {"member": "HfF4", "note": "0.7 per nm²; Hf bonded to the surface's O at 2.37 Å, hydrogen-bonded; its class is unchecked against measurements", "r²SCAN+rVV10": -2.5, "rev-vdW-DF2": -2.07, "RPBE-D3": -1.75, "HSE06-D3": -2.49, "ωB97M-V": -2.46}], "agreement": {"margin": 0.05, "all methods": {"on_each_member's_sign": {"agree": 8, "disagree": 0}, "on_each_pair's_order": {"agree": 26, "disagree": 1, "too_close_to_tell": 1}}, "rev-vdW-DF2 against r²SCAN+rVV10": {"on_each_member's_sign": {"agree": 8, "disagree": 0}, "on_each_pair's_order": {"agree": 26, "disagree": 0, "too_close_to_tell": 2}, "mean_difference": 0.26, "mean_absolute_difference_as_percent_of_the_mean_size": 17.2, "mean_absolute_difference_in_changes_between_members_as_percent_of_their_mean_size": 17.2}, "RPBE-D3 against r²SCAN+rVV10": {"on_each_member's_sign": {"agree": 8, "disagree": 0}, "on_each_pair's_order": {"agree": 26, "disagree": 1, "too_close_to_tell": 1}, "mean_difference": 0.455, "mean_absolute_difference_as_percent_of_the_mean_size": 30.1, "mean_absolute_difference_in_changes_between_members_as_percent_of_their_mean_size": 29.1}, "HSE06-D3 against r²SCAN+rVV10": {"on_each_member's_sign": {"agree": 8, "disagree": 0}, "on_each_pair's_order": {"agree": 28, "disagree": 0}, "mean_difference": 0.0675, "mean_absolute_difference_as_percent_of_the_mean_size": 4.5, "mean_absolute_difference_in_changes_between_members_as_percent_of_their_mean_size": 5.5}, "ωB97M-V against r²SCAN+rVV10": {"on_each_member's_sign": {"agree": 8, "disagree": 0}, "on_each_pair's_order": {"agree": 28, "disagree": 0}, "mean_difference": 0.0825, "mean_absolute_difference_as_percent_of_the_mean_size": 5.5, "mean_absolute_difference_in_changes_between_members_as_percent_of_their_mean_size": 6.5}}}]}